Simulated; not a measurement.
{"series": "Adsorption of H2O on NHx-ended nitrides, beyond DFT", "what_changes": "the nitride", "about": "These values are gathered from the members' own records, and the series may have further members that aren't given here. A pair of members is compared in the methods that have both. The methods disagree on it if two put it in opposite orders, each by more than any stated margin, and it's otherwise too close to tell if one is within that margin. Signs are counted likewise. A percentage is null where the mean size is within the margin. Agreement between methods doesn't show that they're right.", "quantities": [{"quantity": "adsorption energy, in eV", "methods_and_checks": ["Plane-wave PAW DFT, with one adsorbate in a periodic slab's cell. A learned potential proposed the poses, r²SCAN+rVV10 relaxed the best, and the other functionals took its lowest structure, which they relaxed again on metals and left as it was elsewhere, so another form may be lower in them. Each value is for the lowest structure found in which the adsorbate stays whole, counted from the clean slab and the free adsorbate, and is negative for binding. A member that reacted in every start, or in effect in its lowest structure, is missing. Reactions weren't searched for and no barrier was calculated, so a member with no remark on a lower product may be only metastable too. Members can also differ in their cell, as each one's coverage shows, and unlike surfaces in their slab's thickness and in how fully they're ended. The methods beyond DFT are single points on r²SCAN+rVV10's structures. The RPA takes the whole slab and PBEsol's orbitals, and rSE adds renormalised single excitations. A CCSD(T)-corrected value is RPA+rSE's on the slab, or failing that r²SCAN+rVV10's, plus CCSD(T)'s difference from it on a capped cluster."], "members": [{"member": "AlN(0001), with NH₂ on three in four of the top Al atoms and NH₃ on the rest", "note": "1.0 per nm²; hydrogen-bonded; in r²SCAN+rVV10 its class is unchecked against measurements; in RPA+rSE its class is unchecked against measurements", "RPA+rSE": -0.31, "RPA": -0.24, "r²SCAN+rVV10": -0.36, "rev-vdW-DF2": -0.31, "RPBE-D3": -0.32, "HSE06-D3": -0.33, "ωB97M-V": -0.32}, {"member": "β-Si₃N₄(0001) with 6.0 NH₂ and 6.0 NH per nm²", "note": "0.7 per nm²; hydrogen-bonded; in r²SCAN+rVV10 its class is unchecked against measurements; in CCSD(T) its class is unchecked against measurements", "CCSD(T)-corrected": -0.43, "RPA+rSE": -0.51, "RPA": -0.35, "r²SCAN+rVV10": -0.57, "rev-vdW-DF2": -0.47, "RPBE-D3": -0.55, "HSE06-D3": -0.51, "ωB97M-V": -0.5}, {"member": "TiN(111), with a full layer of NH in the places of the next N", "note": "1.1 per nm²; hydrogen-bonded; in r²SCAN+rVV10 its class is unchecked against measurements; in RPA its class is unchecked against measurements", "RPA": -0.22, "r²SCAN+rVV10": -0.33, "rev-vdW-DF2": -0.26, "vdW-DF2": -0.24}, {"member": "GaN(0001), with NH₂ on three in four of the top Ga atoms and NH₃ on the rest", "note": "1.0 per nm²; hydrogen-bonded; in r²SCAN+rVV10 its class is unchecked against measurements; in RPA+rSE its class is unchecked against measurements", "RPA+rSE": -0.32, "RPA": -0.23, "r²SCAN+rVV10": -0.37, "rev-vdW-DF2": -0.31, "RPBE-D3": -0.31, "HSE06-D3": -0.34, "ωB97M-V": -0.32}, {"member": "θ-TaN(0001), with a full layer of NH in the places of the next N", "note": "1.1 per nm²; hydrogen-bonded; in r²SCAN+rVV10 its class is unchecked against measurements; in RPA its class is unchecked against measurements", "RPA": -0.21, "r²SCAN+rVV10": -0.32, "rev-vdW-DF2": -0.24, "vdW-DF2": -0.23}], "agreement": {"margin": 0.05, "all methods": {"on_each_member's_sign": {"agree": 5, "disagree": 0}, "on_each_pair's_order": {"agree": 4, "disagree": 0, "too_close_to_tell": 6}}, "r²SCAN+rVV10 against RPA": {"on_each_member's_sign": {"agree": 5, "disagree": 0}, "on_each_pair's_order": {"agree": 4, "disagree": 0, "too_close_to_tell": 6}, "mean_difference": -0.14, "mean_absolute_difference_as_percent_of_the_mean_size": 56.0, "mean_absolute_difference_in_changes_between_members_as_percent_of_their_mean_size": 83.3}, "rev-vdW-DF2 against RPA": {"on_each_member's_sign": {"agree": 5, "disagree": 0}, "on_each_pair's_order": {"agree": 4, "disagree": 0, "too_close_to_tell": 6}, "mean_difference": -0.068, "mean_absolute_difference_as_percent_of_the_mean_size": 27.2, "mean_absolute_difference_in_changes_between_members_as_percent_of_their_mean_size": 73.3}, "RPA+rSE against RPA": {"on_each_member's_sign": {"agree": 3, "disagree": 0}, "on_each_pair's_order": {"agree": 2, "disagree": 0, "too_close_to_tell": 1}, "mean_difference": -0.107, "mean_absolute_difference_as_percent_of_the_mean_size": 39.0, "mean_absolute_difference_in_changes_between_members_as_percent_of_their_mean_size": 75.0}, "RPBE-D3 against RPA": {"on_each_member's_sign": {"agree": 3, "disagree": 0}, "on_each_pair's_order": {"agree": 2, "disagree": 0, "too_close_to_tell": 1}, "mean_difference": -0.12, "mean_absolute_difference_as_percent_of_the_mean_size": 43.9, "mean_absolute_difference_in_changes_between_members_as_percent_of_their_mean_size": 100.0}, "HSE06-D3 against RPA": {"on_each_member's_sign": {"agree": 3, "disagree": 0}, "on_each_pair's_order": {"agree": 2, "disagree": 0, "too_close_to_tell": 1}, "mean_difference": -0.12, "mean_absolute_difference_as_percent_of_the_mean_size": 43.9, "mean_absolute_difference_in_changes_between_members_as_percent_of_their_mean_size": 58.3}, "ωB97M-V against RPA": {"on_each_member's_sign": {"agree": 3, "disagree": 0}, "on_each_pair's_order": {"agree": 2, "disagree": 0, "too_close_to_tell": 1}, "mean_difference": -0.107, "mean_absolute_difference_as_percent_of_the_mean_size": 39.0, "mean_absolute_difference_in_changes_between_members_as_percent_of_their_mean_size": 58.3}, "vdW-DF2 against RPA": {"on_each_member's_sign": {"agree": 2, "disagree": 0}, "on_each_pair's_order": {"agree": 0, "disagree": 0, "too_close_to_tell": 1}, "mean_difference": -0.02, "mean_absolute_difference_as_percent_of_the_mean_size": 9.3, "mean_absolute_difference_in_changes_between_members_as_percent_of_their_mean_size": null}}}]}